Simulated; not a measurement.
{"material": "amorphous As₃₃Ga₁₃S₄₁.₆Se₁₂.₄", "family": "chalcogenide glasses", "design": {"Ge": 0, "As": 33, "Sb": 0, "Si": 0, "Ga": 13, "chalcogens": {"S": 77, "Se": 23}}, "nominal_atomic_percent": {"As": 33, "Ga": 13, "S": 41.58, "Se": 12.42}, "method": "One small cell of this glass, which a learned potential quenched from the melt. r²SCAN-D3 in the DFT code relaxed the atoms without spin, in a cell whose volume the potential had set, and HSE06 was run on the result. A gap lies between a cell's highest filled and lowest empty levels at Γ. The gap without tail states leaves about four orbitals per hundred atoms out of each band. The formation energy is from the elements' crystals, with no correction. The quench is many orders of magnitude faster than any real melt's, and the glass has no hydrogen or pores, so a deposited film may be denser or lighter. This composition may crystallise or unmix when it is really melted. In tests r²SCAN-D3 lowered the potential's resting cells by 20 to 75 meV/atom, so the potential's structures are approximate.", "check_against_measurements": "None of these values has been checked against measurements.", "atoms_in_the_cell": {"As": 26, "Ga": 10, "S": 33, "Se": 10}, "shows_crystalline_order": false, "formation_energy_ev_per_atom": -0.246, "r2scan_gap_ev": 0.578, "r2scan_gap_without_tail_states_ev": 1.928, "hse06_gap_ev": 0.934, "hse06_gap_without_tail_states_ev": 2.459, "relaxation": {"converged": true, "steps": 10, "energy_change_ev": -1.72, "largest_force_left_ev_per_angstrom": 0.054}, "structure_from_the_learned_potential": {"cubic_cell_side_angstrom": 12.75, "positions_angstrom": {"As": [[5.956, 9.773, 3.458], [1.182, 9.872, 10.879], [8.933, 12.276, 4.435], [3.766, 5.357, 9.763], [12.235, 8.775, 9.372], [1.697, 2.827, 8.41], [5.07, 11.422, 11.222], [12.05, 11.938, 4.869], [2.864, 4.178, 2.554], [4.071, 8.074, 12.419], [12.644, 2.219, 11.38], [0.773, 10.849, 1.57], [12.225, 5.295, 0.802], [4.71, 12.485, 8.943], [10.985, 5.629, 6.755], [0.915, 7.329, 1.098], [7.556, 0.999, 5.983], [10.807, 6.136, 11.661], [9.539, 1.992, 7.189], [12.318, 9.398, 12.71], [9.286, 4.015, 11.531], [3.059, 10.276, 4.635], [4.941, 7.604, 10.08], [7.624, 4.998, 6.199], [10.849, 11.594, 12.345], [7.719, 7.255, 7.407]], "Ga": [[1.325, 11.676, 8.156], [3.51, 5.425, 6.369], [1.084, 7.712, 6.881], [5.211, 2.866, 4.27], [8.179, 8.584, 11.74], [7.382, 11.479, 0.717], [4.157, 0.215, 1.906], [8.145, 11.926, 9.732], [6.117, 5.324, 12.281], [2.337, 1.49, 5.137]], "S": [[0.543, 11.936, 10.26], [10.729, 0.837, 3.955], [4.489, 2.545, 2.079], [10.194, 11.164, 5.936], [3.422, 10.837, 8.135], [4.296, 1.905, 6.047], [6.449, 7.677, 4.35], [3.834, 9.344, 2.724], [8.006, 8.425, 5.472], [7.024, 6.761, 10.598], [6.276, 12.435, 2.472], [0.632, 6.922, 8.956], [5.148, 10.67, 5.364], [5.013, 4.85, 7.96], [6.625, 9.37, 0.421], [2.034, 7.07, 11.933], [6.597, 11.528, 8.124], [9.541, 11.198, 1.345], [4.782, 3.892, 11.11], [3.239, 7.696, 6.347], [9.897, 7.301, 7.943], [4.41, 5.053, 4.19], [9.27, 10.006, 10.354], [12.465, 12.7, 0.854], [9.675, 7.443, 0.301], [9.571, 5.18, 5.066], [6.927, 0.081, 11.599], [0.053, 9.851, 7.333], [1.545, 4.28, 6.726], [7.472, 2.589, 4.376], [2.573, 12.421, 3.611], [4.853, 6.482, 1.023], [0.928, 1.014, 7.029]], "Se": [[7.859, 4.151, 0.638], [3.351, 12.487, 12.492], [1.164, 3.976, 12.439], [12.265, 3.387, 9.308], [9.857, 0.759, 9.207], [10.605, 2.401, 12.695], [12.083, 10.042, 3.328], [1.155, 2.944, 3.662], [8.197, 3.727, 8.153], [12.299, 6.918, 5.259]]}}, "structure_relaxed_by_dft": {"cubic_cell_side_angstrom": 12.75, "positions_angstrom": {"As": [[6.215, 9.659, 3.364], [1.241, 10.089, 10.753], [8.589, 12.103, 4.793], [3.963, 5.244, 9.708], [12.231, 9.158, 9.214], [1.653, 2.805, 8.265], [4.81, 11.585, 11.214], [11.712, 11.851, 4.839], [2.837, 4.124, 2.624], [4.138, 8.022, 12.331], [0.259, 2.35, 11.555], [0.613, 10.742, 1.595], [12.251, 5.607, 0.778], [4.755, 12.619, 8.904], [11.125, 5.805, 6.834], [0.95, 7.68, 0.686], [7.388, 0.932, 6.407], [10.743, 6.15, 11.656], [9.55, 1.772, 7.379], [12.216, 9.509, 12.465], [9.406, 3.887, 11.55], [3.344, 10.192, 4.679], [5.089, 7.5, 10.046], [7.901, 4.653, 6.22], [10.84, 12.295, 12.622], [7.762, 7.411, 6.834]], "Ga": [[1.335, 11.899, 8.062], [3.37, 5.418, 6.426], [1.04, 7.805, 6.79], [5.135, 2.827, 4.488], [8.188, 8.547, 11.912], [7.289, 11.609, 0.667], [4.113, 0.249, 1.907], [8.044, 11.788, 9.939], [6.265, 5.193, 12.29], [2.254, 1.325, 5.019]], "S": [[0.44, 12.131, 10.097], [10.254, 0.703, 4.086], [4.547, 2.576, 2.248], [10.081, 11.007, 6.141], [3.402, 11.074, 7.975], [4.181, 1.626, 6.058], [6.695, 7.411, 3.867], [4.06, 9.299, 2.725], [8.456, 7.898, 4.793], [7.108, 6.743, 10.7], [6.216, 12.508, 2.464], [0.233, 7.07, 8.796], [5.412, 10.434, 5.413], [5.004, 4.704, 7.772], [6.621, 9.474, 0.464], [2.116, 7.183, 11.606], [6.538, 11.335, 8.338], [9.421, 11.717, 1.408], [5.054, 3.801, 10.99], [3.209, 7.664, 6.44], [9.665, 7.34, 7.873], [4.3, 4.963, 4.327], [9.221, 9.983, 10.556], [12.556, 0.082, 1.259], [9.558, 7.25, 0.44], [9.874, 4.74, 5.226], [6.729, 0.123, 11.577], [0.232, 10.035, 7.166], [1.338, 4.403, 6.773], [7.431, 2.653, 4.815], [2.591, 12.291, 3.567], [4.962, 6.41, 0.92], [0.755, 1.046, 6.833]], "Se": [[7.984, 3.97, 0.679], [3.2, 0.103, 12.464], [1.267, 4.256, 12.566], [12.323, 3.271, 9.41], [9.852, 0.487, 9.325], [10.895, 2.401, 0.009], [11.797, 9.946, 3.26], [1.105, 2.856, 3.589], [8.276, 3.638, 8.31], [12.248, 7.004, 5.143]]}}, "run_times": ["a learned potential's quench at 0.5 K/ps in LAMMPS, 4 melts to a run, 4 runs (399 to 401 atoms): 7,964 to 8,283 s each on 4 vCPUs (AMD EPYC).", "a learned potential's quench of 6 small cells in LAMMPS (79 atoms): 338 s on 4 vCPUs (AMD EPYC).", "r²SCAN-D3 relaxation, 6 runs (79 to 82 atoms): 131 to 479 s each on 16 vCPUs (AMD EPYC, Intel Xeon).", "r²SCAN-D3 single point, 6 runs (79 to 82 atoms): 9 to 12 s each on 16 vCPUs (AMD EPYC).", "HSE06 single point, 6 runs (79 to 82 atoms): 23 to 124 s each on 16 vCPUs (AMD EPYC, Intel Xeon)."]}